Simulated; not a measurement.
{"formula": "VMnB2", "space_group": "Pnma", "property": "Bader charges", "method": {"name": "r²SCAN, with Bader's analysis of the density", "program": "our DFT code", "known_error": "In our tests on over 100 crystals, our DFT code's and VASP's mean charges of an element differed by 0.01 e in the median, and by about 0.3 e at most, in perchlorates, where our DFT code's match a calculation with all the electrons."}, "notes": ["Sites are numbered by element in the order of the structure's list, and are given only where an element's atoms differ by 0.05 e or more.", "A Bader charge is not an oxidation state: in a salt it's usually smaller, and in an alloy it also counts how the atoms share the space.", "Our own script averages the atoms' charges, and gives any maximum of the density on a bond between two like atoms of a non-metal or metalloid to those atoms.", "Electrons between the atoms, as in an electride, count as an atom's unless the density has a maximum there.", "The remaining notes are on the crystal's structure and ground state.", "r²SCAN can give a metal moments that are too large, or that the real one lacks, and can choose the wrong order."], "caution": "The crystal's structure or ground state is in some doubt; see the notes after the results.", "structure": {"cell": {"a": 5.99, "b": 2.938, "c": 8.069}, "sites": [["V", "4c", 0.1333, 0.25, 0.125], ["Mn", "4c", -0.0118, 0.25, 0.6138], ["B", "4c", 0.1515, 0.25, 0.8339], ["B", "4c", 0.2556, 0.25, 0.4255]], "relaxed_in": "r²SCAN", "starting_structure": "a guess, made by putting other elements into a known structure and scaling its cell"}, "values": {"mean_charges_e": {"V": 1.26, "Mn": 0.33, "B": -0.8}, "charges_of_unlike_sites_e": {"B1": -0.75, "B2": -0.85}, "mean_basin_volumes_Å3": {"V": 8.8, "Mn": 9.8, "B": 8.4}}, "ground_state": {"method": "r²SCAN", "program": "our DFT code", "energy_above_hull_meV_per_atom": 237, "magnetic_order": "antiferromagnetic"}, "notes_on_the_results": {"notes": ["The remaining notes are on the crystal's structure and ground state.", "In its magnetic order, a distortion strains the crystal by up to 0.7% and shifts atoms by up to 0.03 Å, which is averaged out in the structure that is given."]}, "run_times": {"this_property": ["Our DFT code, r²SCAN single point with Bader charges (32 atoms, 400 k-points, spin-polarised): 8.4 min on 16 vCPUs (Intel Xeon)."]}}